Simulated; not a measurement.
{"property": "local vibrational modes of a defect", "host": "silicon", "formula": "Si", "defect": "N on a site of Si paired with S on a site of Si", "symbol": "N_Si–S_Si", "charge": "+1", "space_group_of_the_host": "Fd-3m", "series": ["Local modes of N on a site of Si paired with another defect, in silicon", "Local modes of N_Si–S_Si in silicon, by charge", "Local modes of N_Si–S_Si(+1) across hosts"], "method": "Every value is calculated by DFT, and not measured, in the plane-wave PAW program VASP 6.6.1, and is in the meta-GGA r²SCAN unless it's under another method's name. The cell has 216 sites, on the lattice of r²SCAN in our DFT code, with one mean-value k-point, a cutoff of 500 eV and the PAW files N_GW_new, S_GW and Si. Its charge has a uniform background, and its forces no correction for that. Each run began with a rough one in PBEsol, from neutral atoms, whose mismatch in charge can set off a BRMIX warning there. The form and spin that it starts from were the lowest at this charge in HSE06, in a search of many sites, shapes and spins in our DFT code, on an earlier build, in which this charge is stable for some Fermi levels. That leaves out states whose carrier spreads into the host's bands. Such a search misses a lower form in about 4% of cases. r²SCAN relaxed that start, and moved each light atom (N#1 and S#2) by ±0.02 Å along three axes. The other force constants began as the perfect supercell's in r²SCAN, with guessed springs for new bonds. Those that a local mode needs were then calculated, by further moves along it, until at least 95% of it lay along calculated moves. That analysis is by our own code. To compare methods, r²SCAN, the screened hybrid HSE06 and the GGAs PBEsol and RPBE were each set to relax the defect in a cell of 64 sites with one k-point, and to move it there along the highest of those modes, up to three (only the highest of a degenerate set), allowing for a small change in their shape. All keep that one lattice. Each method's own would change its values. There is no dispersion term, spin–orbit coupling, temperature or zero-point expansion of the lattice.", "lab_check": "For modes of heavier atoms, r²SCAN passed a check against 45 measured lines in semiconductors, with none in an oxide. It found no mode for one. Its harmonic values of the rest were 2.0% off on average and 9% at worst, and its changes between defects in one host were 8% off, with the right sign in 269 of the 270 that were over 3%. HSE06 was about 2% off, and PBEsol and RPBE 3 to 4% too low. Over both H and heavier atoms, 45 isotope shifts were 4.6% off. Most of the measured lines were read in abstracts, reviews and tables, and no mode in a gap of the host's bands was among them.", "known_error": "In four defects in silicon, a 2×2×2 k-mesh changed the local modes in this cell by at most 1.3%. But it changed the two of H beside Pt by 6% and 25%, and H beside Ag didn't converge on it, so a defect with a deep level and a soft bond can be much further off. Harder PAW files at 950 eV changed 115 defects' modes by 0.5% on average and 7% at most. Moving every atom changed three defects' by at most 0.2%. A mode near a band's edge can count as local in one cell and not in another, and one can be missed if it's weakly localised, above all in a gap, or if it lies mostly on a displaced neighbour. Under 1,000 cm⁻¹ HSE06's values, which come from its forces, are now and then rough. ", "definitions": "A local mode here lies outside the perfect crystal's phonon bands (over 1% above their top, or in a gap and 2.5% clear of them), and has at least 30% of its kinetic energy on the light atoms and their neighbours. The defect's other atoms may have modes of their own, which are given apart, and only where they were calculated and lie over 2% above the bands. The point group is that of the atoms within about 3 Å of the defect, to 0.05 Å. Modes that it makes degenerate are given as one, at their mean, since the cell's shape and its k-points can split them, and can lower the point group too. Wavenumbers are harmonic unless they're called anharmonic, and are for each element's commonest isotope. Whether a mode shows in infrared absorption or Raman scattering isn't calculated. A light atom's force constants and own wavenumbers are with every other atom held, along its three principal axes, and aren't lines of a spectrum. Its quartiles are those of the wavenumbers among which its kinetic energy along that axis is shared once all atoms move. Inside the host's bands these are rough, since they rest mostly on the perfect crystal's force constants, and are no sharp lines. A small v is a vacancy.", "structure_in_r²SCAN": {"shape": "One N lies 0.64 Å from a 4-fold site of Si, with 3 Si at 1.83 to 1.84 Å. One S lies on a 4-fold site of Si, with 3 Si at 2.31 Å. Those two atoms are 3.23 Å apart.", "point_group": "C3v", "atoms_Å": {"N#1": "0.000 0.000 0.000", "S#2": "1.866 1.865 1.868", "Si#3": "1.363 -0.867 -0.865", "Si#4": "-0.867 1.363 -0.866", "Si#5": "-0.866 -0.867 1.367", "Si#6": "3.154 0.452 3.158", "Si#7": "0.454 3.152 3.158", "Si#8": "3.154 3.153 0.453"}, "largest_force_left_eV/Å": 0.008}, "electrons_in_r²SCAN": {"net_spin_μB": 0, "least_gap_within_one_spin_at_the_k_point_eV": 0.97, "energies_of_other_net_spins_above_it_unrelaxed_with_64_sites_and_one_k_point_eV": {"2 μB": 1.12}}, "top_of_the_host's_phonon_bands_in_r²SCAN": "519 cm⁻¹, from the force constants of a perfect cell of 216 sites.", "local_modes": [{"r²SCAN_wavenumber_cm⁻¹": 677, "degeneracy": 2, "split_in_this_cell_into_cm⁻¹": [680, 674], "lies": "30% above the host's phonon bands", "shares_of_its_kinetic_energy": {"N#1": 0.79, "Si#4": 0.07, "Si#3": 0.07, "Si#5": 0.07}, "isotopes_in_r²SCAN": [{"change": "¹⁵N in place of ¹⁴N at N#1", "wavenumber_cm⁻¹": 659, "shift_cm⁻¹": -17.9}], "by_method_with_64_sites_and_one_k_point_cm⁻¹": {"r²SCAN": 683, "HSE06": 698, "PBEsol": 684, "RPBE": 663}, "methods'_range_as_%_of_their_mean": 5.2}], "light_atoms_in_r²SCAN": [{"atom": "N#1", "neighbours_Å": {"Si#3": 1.832, "Si#4": 1.832, "Si#5": 1.836}, "principal_axes": [{"axis": "0.71 -0.70 -0.01", "force_constant_eV/Å²": 19.6, "own_wavenumber_cm⁻¹": 616, "quartiles_cm⁻¹": [680, 680, 680]}, {"axis": "0.39 0.42 -0.82", "force_constant_eV/Å²": 19.2, "own_wavenumber_cm⁻¹": 611, "quartiles_cm⁻¹": [670, 670, 670]}, {"axis": "-0.58 -0.58 -0.57", "force_constant_eV/Å²": 6.29, "own_wavenumber_cm⁻¹": 350, "quartiles_cm⁻¹": [280, 360, 390]}]}, {"atom": "S#2", "neighbours_Å": {"Si#7": 2.306, "Si#6": 2.306, "Si#8": 2.307}, "principal_axes": [{"axis": "0.71 -0.71 0.00", "force_constant_eV/Å²": 9.66, "own_wavenumber_cm⁻¹": 287, "quartiles_cm⁻¹": [190, 290, 340]}, {"axis": "0.41 0.41 -0.82", "force_constant_eV/Å²": 9.52, "own_wavenumber_cm⁻¹": 285, "quartiles_cm⁻¹": [190, 290, 340]}, {"axis": "-0.58 -0.58 -0.57", "force_constant_eV/Å²": 5.46, "own_wavenumber_cm⁻¹": 216, "quartiles_cm⁻¹": [150, 180, 230]}]}], "bonds_by_method_with_64_sites_and_one_k_point_Å": {"mean from N#1 to Si#3, Si#4 and Si#5": {"r²SCAN": 1.841, "HSE06": 1.836, "PBEsol": 1.839, "RPBE": 1.85}, "mean from S#2 to Si#7, Si#6 and Si#8": {"r²SCAN": 2.313, "HSE06": 2.306, "PBEsol": 2.313, "RPBE": 2.317}}, "host_crystal": {"primitive_cell_Å": ["0.0000 2.7221 -2.7221", "-2.7221 -2.7221 0.0000", "0.0000 2.7221 2.7221"], "supercell_matrices": {"216 sites": [[-3, -6, -3], [-3, 0, 3], [-3, 0, -3]], "64 sites": [[-2, -4, -2], [-2, 0, 2], [-2, 0, -2]]}}, "run_times": ["r²SCAN relaxation, force constants and local modes, in VASP, in the main cell (216 atoms): 4,378 s on 32 vCPUs (Intel Xeon).", "r²SCAN relaxation and displacements, in VASP, in the small cell (64 atoms): 195 s on 16 vCPUs (Intel Xeon).", "HSE06 relaxation and displacements, in VASP, in the small cell (64 atoms): 599 s on 16 vCPUs (AMD EPYC).", "PBEsol relaxation and displacements, in VASP, in the small cell (64 atoms): 87 s on 16 vCPUs (AMD EPYC).", "RPBE relaxation and displacements, in VASP, in the small cell (64 atoms): 72 s on 16 vCPUs (Intel Xeon).", "r²SCAN single point at another spin, in VASP, in the small cell (64 atoms): 59 s on 16 vCPUs (AMD EPYC)."]}